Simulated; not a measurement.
{"formula": "FePtAs6", "space_group": "C2/m", "property": "orbital make-up of the electronic states", "method": {"name": "r²SCAN, with Löwdin's projections of the states", "program": "our DFT code", "known_error": "In our tests on 61 crystals, our DFT code and VASP agreed within 0.05 eV on a centre and 1 point on a share nine times in ten, but another choice of orbitals often changes a share by 10 to 60% of itself, and typically moves a centre by 0.1 eV, or by 0.3 for an early metal's d and 0.7 for a metal's p."}, "notes": ["Our DFT code projects the states on free atoms' orbitals, made orthogonal by Löwdin's method, and our own script averages over energy, so counts and shares are approximate.", "A shell's centre is the mean energy of the middle 80% of its filled states, over all its element's atoms, and its marks are the means around their 10% and 90% points. Its count includes its share of the bonds, so a formally empty shell has one too.", "Energies are from the valence-band top, and states are counted down to −12 eV, or −17 for As 4s and As 4p. A shell may have gaps between its marks, so its centre is a mean and needn't be a level. Weight in a distant band can pull a mark far out, and the centre too.", "The shares of the highest filled and the lowest empty state are means over any states that are degenerate with them. Those within 0.3 eV can differ, since a flatter band nearby can outweigh that state.", "The rest of the states lies in shells that aren't named, such as most elements' outer s, or in no orbital, as between the atoms. Most metals' empty p shells aren't projected on, so their neighbours' counts and shares take in part of that weight.", "These states are calculated without spin–orbit coupling, which would split Pt 5d, and could mix or swap the make-up of the band edges.", "The remaining notes are on the crystal's structure and ground state.", "The ground state's two gaps alone don't show whether spin–orbit coupling has inverted the bands."], "caution": "Some of these results are doubtful; see the notes after them.", "values": {"filled_shells": {"Fe 3d": {"electrons_per_atom": 7.1, "centre_eV": -2.03, "lower_mark_eV": -4.3, "upper_mark_eV": -1.1}, "Pt 5d": {"electrons_per_atom": 8.6, "centre_eV": -5.01, "lower_mark_eV": -7.0, "upper_mark_eV": -3.1}, "As 4s": {"electrons_per_atom": 1.7, "centre_eV": -11.69, "lower_mark_eV": -14.4, "upper_mark_eV": -6.4}, "As 4p": {"electrons_per_atom": 3.3, "centre_eV": -4.27, "lower_mark_eV": -9.0, "upper_mark_eV": -1.7}}, "shares_within_0.3_eV_of_the_valence_band_top_percent": {"As 4p": 78, "Fe 3d": 7, "As 4s": 5, "Pt 5d": 3, "the rest": 7}, "shares_within_0.3_eV_of_the_conduction_band_bottom_percent": {"As 4p": 35, "Fe 3d": 25, "Pt 5d": 18, "As 4s": 17, "the rest": 5}, "shares_of_the_highest_filled_state_percent": {"As 4p": 92, "the rest": 8}, "shares_of_the_lowest_empty_state_percent": {"As 4p": 32, "Pt 5d": 24, "As 4s": 21, "Fe 3d": 17, "the rest": 5}}, "structure": {"cell": {"a": 11.845, "b": 8.39, "c": 8.408, "beta": 134.77}, "sites": [["Fe", "4e", 0.25, 0.25, 0], ["Pt", "4f", 0.25, 0.25, 0.5], ["As", "4i", 0.1434, 0, 0.2853], ["As", "4i", 0.1662, 0, 0.0143], ["As", "8j", 0.0113, 0.3525, 0.8572], ["As", "8j", 0.1469, 0.1547, 0.6587]], "relaxed_in": "r²SCAN", "starting_structure": "a guess, made by putting other elements into another crystal's structure, and relaxing or resizing it with learned potentials"}, "ground_state": {"method": "r²SCAN", "program": "our DFT code", "energy_above_hull_meV_per_atom": 0, "magnetic_order": "none"}, "notes_on_the_results": {"notes": ["At the valence-band top the band is so light that few k-points lie near it, so the shares within 0.3 eV of it may be off by 10 points.", "The remaining notes are on the crystal's structure and ground state.", "In r²SCAN, a gap as narrow as this crystal's is often half the real one, or less."]}, "run_times": {"this_property": ["Our DFT code, r²SCAN single point with density of states (16 atoms, 5×5×5 k-mesh, 10×10×10 k-mesh for the density of states): 69 s on 16 vCPUs (AMD EPYC)."]}}